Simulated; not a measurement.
{"property": "segregation of a dopant, solute or vacancy to a planar fault", "host": "ZnTe", "host_structure": "zinc-blende", "fault": "coherent twin boundary on (1 1 1)", "guest": "Li on a site of Zn, at a charge of −1", "series": ["Guests on sites of Zn at the coherent twin boundary on (1 1 1) in zinc-blende ZnTe"], "definition": "A segregation energy is that of the cell with the guest at a site, less that with it at the reference, 8.4 Å from the fault's middle. A negative one means that the fault binds the guest. The twin is a rotated one, which keeps the crystal's polarity. The cell has a uniform background of opposite charge, and no free carriers. The record is for this charge alone, which needn't be the stable one. The fault is polar: in r²SCAN an electron's potential energy steps by −0.009 eV across it, as the height rises towards the cation face. So a negative guest lies 0.009 eV higher anywhere below the fault, until free carriers screen the step. Its energies are shifted to count from the crystal on the other side, with the repeated cell's own field taken out. Every method takes r²SCAN's step, so they agree more than they otherwise would.", "method": "r²SCAN, with plane waves and PAW, in a fixed periodic cell of 240 sites, in which the faults lie 18 Å apart and the guest 15.0 Å from its images. The learned potential PET-MAD, which knows no charge, relaxed 20 starts, with the guest or its neighbours pushed off each site. r²SCAN relaxed every atom, from each ideal site, shaken and without symmetry. The plane waves faded out smoothly about a cutoff of 360 eV, with Gaussian smearing of 0.01 eV, and energies are taken to zero width. The k-mesh was 2×2×1, shifted off Γ. The DFT code's search for lower electronic states ran on each final structure, and included magnetic ones. HSE06 and PBEsol repeated the main sites as single points on r²SCAN's structures, at 300 and 300 eV. The structures were scaled by 0.992 for PBEsol, which brings the pure host to that functional's own volume. There is no spin–orbit coupling, and no vibration or temperature. Neighbours are listed out to 3.23 Å, or to 1.22 times the nearest one's distance if that is more.", "known_errors": "No segregation energy has been checked against a measurement. Wider or longer cells moved ten guests' energies by 0.003 eV (3%) on average, and at most by 0.019. A search with about three times the starts, and harder shakes, changed one of 32 cases drawn at random by over 0.01 eV: an interstitial H, by 0.08. None of those guests had a lone pair.", "segregation_energy_on_the_site_nearest_the_fault's_middle_eV": {"r2SCAN": -0.001, "HSE06": 0.002, "PBEsol": 0.001}, "agreement": "Every method is within 0.01 of zero.", "sites": [{"height_ang": -1.33, "segregation_energy_eV": {"r2SCAN": -0.001, "HSE06": 0.002, "PBEsol": 0.001}, "r2SCAN": {"without_the_guest": {"stacking": "hexagonal", "neighbours_ang": "3 Te at 2.649, 1 Te at 2.657", "bader_charge_e": 0.61}, "neighbours_ang": "3 Te at 2.679, 1 Te at 2.688", "move_off_the_site_ang": 0.01, "bader_charge_e": 0.86, "gap_on_a_mesh_that_misses_the_band_edges_eV": 2.22}}, {"height_ang": 2.22, "segregation_energy_eV": {"r2SCAN": 0.002, "HSE06": 0.003, "PBEsol": 0.001}, "r2SCAN": {"without_the_guest": {"stacking": "cubic", "neighbours_ang": "4 Te at 2.648", "bader_charge_e": 0.61}, "neighbours_ang": "4 Te at 2.679", "move_off_the_site_ang": 0.01, "bader_charge_e": 0.86, "gap_on_a_mesh_that_misses_the_band_edges_eV": 2.23}}, {"height_ang": -4.86, "segregation_energy_eV": {"r2SCAN": 0.008}, "r2SCAN": {"without_the_guest": {"stacking": "cubic", "neighbours_ang": "4 Te at 2.648", "bader_charge_e": 0.61}, "neighbours_ang": "4 Te at 2.674", "move_off_the_site_ang": 0.0, "bader_charge_e": 0.86, "gap_on_a_mesh_that_misses_the_band_edges_eV": 2.23}}, {"height_ang": 5.74, "segregation_energy_eV": {"r2SCAN": 0.0}, "r2SCAN": {"without_the_guest": {"stacking": "cubic", "neighbours_ang": "4 Te at 2.648", "bader_charge_e": 0.61}, "neighbours_ang": "4 Te at 2.674", "move_off_the_site_ang": 0.0, "bader_charge_e": 0.86, "gap_on_a_mesh_that_misses_the_band_edges_eV": 2.24}}, {"height_ang": -8.39, "role": "the reference", "stands_at_eV": 0.009, "r2SCAN": {"without_the_guest": {"stacking": "cubic", "neighbours_ang": "4 Te at 2.648", "bader_charge_e": 0.61}, "neighbours_ang": "4 Te at 2.675", "move_off_the_site_ang": 0.0, "bader_charge_e": 0.86, "gap_on_a_mesh_that_misses_the_band_edges_eV": 2.24}}], "clean_fault_r2SCAN": {"energy_mJ_per_m2": 10.8, "expansion_along_the_normal_ang": 0.017, "volume_for_each_site_ang3": 28.6}, "perfect_crystal_r2SCAN": {"space_group": "F-43m (216)", "unstrained_cell_to_which_the_indices_refer": {"a_ang": 6.114, "b_ang": 6.114, "c_ang": 6.114, "alpha": 90.0, "beta": 90.0, "gamma": 90.0}, "bulk_modulus_at_fixed_shape_and_sites_GPa": 50, "unstrained_gap_eV": 1.8}, "structures_r2SCAN": {"about": "The atoms are those nearest the guest, in Å from it, with z along the fault's normal.", "cell_ang": [[12.97, -7.488, 0.0], [0.0, 14.977, 0.0], [0.0, 0.0, 35.335]], "at_a_height_of_-1.33_ang": ["Li 0.000 0.000 0.000", "Te 2.181 1.259 -0.914", "Te -0.001 -2.519 -0.913", "Te -2.181 1.259 -0.913", "Te 0.000 0.000 2.688", "Zn 2.187 3.715 -0.043", "Zn 4.311 0.037 -0.043", "Zn 2.123 -3.752 -0.044", "Zn 2.132 1.231 3.540", "Zn -2.124 -3.753 -0.043", "Zn 0.000 -2.463 3.540", "Zn -2.133 1.231 3.540", "Zn -2.188 3.715 -0.043", "Zn -4.312 0.037 -0.044", "Zn -2.185 1.261 -3.514", "Zn 2.185 1.262 -3.515", "Zn -0.001 -2.523 -3.515"], "at_the_reference": ["Li 0.000 0.000 0.000", "Te 2.182 1.259 -0.896", "Te -0.001 -2.519 -0.896", "Te -2.182 1.259 -0.896", "Te 0.000 0.000 2.677", "Zn 0.000 2.459 3.533", "Zn -2.130 -1.230 3.532", "Zn 2.130 -1.230 3.533", "Zn 2.186 3.715 -0.031", "Zn 4.311 0.035 -0.031", "Zn 2.125 -3.751 -0.031", "Zn -2.125 -3.751 -0.031", "Zn -4.312 0.035 -0.031", "Zn -2.187 3.716 -0.031", "Zn 2.185 1.261 -3.499", "Zn -2.186 1.261 -3.498", "Zn -0.001 -2.524 -3.498"]}, "run_times": ["r²SCAN relaxation of the perfect crystal, in the DFT code (2 atoms): 9 s on 8 vCPUs (AMD EPYC).", "r²SCAN relaxation of a fault, with single points of it and of the perfect crystal, in the DFT code, 2 runs (20 to 40 atoms): 104 to 826 s each on 16 vCPUs (Intel Xeon).", "a search of a guest's sites and forms on the learned potential PET-MAD (240 atoms): 100 s on 16 vCPUs (AMD EPYC).", "r²SCAN runs of the wide cell without a guest, in the DFT code, 2 runs (240 atoms): 58 to 395 s each on 16 vCPUs (AMD EPYC, Intel Xeon).", "r²SCAN relaxation and single point of a guest at one site, in the DFT code, 5 runs (240 atoms): 513 to 1,349 s each on 32 vCPUs (AMD EPYC, Intel Xeon).", "HSE06 single points on r²SCAN's structures, in the DFT code (240 atoms): 3,408 s on 32 vCPUs (AMD EPYC).", "PBEsol search for the perfect crystal's volume, in the DFT code (2 atoms): 5 s on 8 vCPUs (AMD EPYC).", "PBEsol single points on r²SCAN's structures, in the DFT code, 3 runs (240 atoms): 420 to 836 s each on 16 vCPUs (AMD EPYC, Intel Xeon)."]}